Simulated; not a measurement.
{"formula": "AgMoO3F", "space_group": "P2_1/m", "property": "orbital make-up of the electronic states", "method": {"name": "r²SCAN, with Löwdin's projections of the states", "program": "our DFT code", "known_error": "In our tests on 61 crystals, our DFT code and VASP agreed within 0.05 eV on a centre and 1 point on a share nine times in ten, but another choice of orbitals often changes a share by 10 to 60% of itself, and typically moves a centre by 0.1 eV, or by 0.3 for an early metal's d and 0.7 for a metal's p."}, "notes": ["Our DFT code projects the states on free atoms' orbitals, made orthogonal by Löwdin's method, and our own script averages over energy, so counts and shares are approximate.", "A shell's centre is the mean energy of the middle 80% of its filled states, over all its element's atoms, and its marks are the means around their 10% and 90% points. Its count includes its share of the bonds, so a formally empty shell has one too.", "What a shell has below the lowest energy that is counted, as in the 2s bands of N, O and F, is left out, so its count can be short.", "Energies are from the valence-band top, and states are counted down to −12 eV. A shell may have gaps between its marks, so its centre is a mean and needn't be a level. Weight in a distant band can pull a mark far out, and the centre too.", "The shares of the highest filled and the lowest empty state are means over any states that are degenerate with them. Those within 0.3 eV can differ, since a flatter band nearby can outweigh that state.", "The rest of the states lies in shells that aren't named, such as most elements' outer s, or in no orbital, as between the atoms. Most metals' empty p shells aren't projected on, so their neighbours' counts and shares take in part of that weight.", "The remaining notes are on the crystal's structure and ground state.", "r²SCAN puts Cu's and Ag's filled d levels too high, so such a compound's gap is typically 0.8 to 1.5 eV too narrow, and can close."], "caution": "The crystal's structure or ground state is in some doubt; see the notes after the results.", "values": {"filled_shells": {"Ag 4d": {"electrons_per_atom": 9.8, "centre_eV": -1.19, "lower_mark_eV": -3.3, "upper_mark_eV": -0.3}, "Mo 4d": {"electrons_per_atom": 3.4, "centre_eV": -5.08, "lower_mark_eV": -6.4, "upper_mark_eV": -2.2}, "O 2p": {"electrons_per_atom": 4.7, "centre_eV": -3.57, "lower_mark_eV": -6.0, "upper_mark_eV": -1.5}, "F 2p": {"electrons_per_atom": 5.6, "centre_eV": -3.89, "lower_mark_eV": -5.8, "upper_mark_eV": -1.9}}, "shares_within_0.3_eV_of_the_valence_band_top_percent": {"Ag 4d": 66, "O 2p": 17, "F 2p": 9, "Mo 4d": 6, "the rest": 3}, "shares_within_0.3_eV_of_the_conduction_band_bottom_percent": {"Mo 4d": 60, "O 2p": 27, "Ag 4d": 3, "F 2p": 2, "the rest": 8}, "shares_of_the_highest_filled_state_percent": {"Ag 4d": 65, "F 2p": 16, "Mo 4d": 9, "O 2p": 9, "the rest": 1}, "shares_of_the_lowest_empty_state_percent": {"Mo 4d": 59, "O 2p": 33, "Ag 4d": 5, "F 2p": 1, "the rest": 2}}, "structure": {"cell": {"a": 6.751, "b": 3.692, "c": 7.683, "beta": 117.95}, "sites": [["Ag", "2e", 0.0843, 0.25, 0.1806], ["Mo", "2e", 0.4271, 0.25, 0.7841], ["O", "2e", 0.2874, 0.25, 0.5348], ["O", "2e", 0.5695, 0.25, 0.1394], ["O", "2e", 0.7096, 0.25, 0.8331], ["F", "2e", 0.1407, 0.25, 0.8147]], "relaxed_in": "r²SCAN", "starting_structure": "a guess, made by putting other elements into another crystal's structure, and relaxing or resizing it with learned potentials"}, "ground_state": {"method": "r²SCAN", "program": "our DFT code", "energy_above_hull_meV_per_atom": 0, "magnetic_order": "none"}, "notes_on_the_results": {"notes": ["The remaining notes are on the crystal's structure and ground state.", "The crystal's relaxation moved far from the starting structure."]}, "run_times": {"this_property": ["Our DFT code, r²SCAN single point with density of states (12 atoms, 112 k-points, 1,080-point k-mesh for the density of states): 22 s on 16 vCPUs (AMD EPYC)."]}}